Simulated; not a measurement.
{"property": "ideal biaxial strength", "host": "LiTaO3", "host_structure": "LiNbO3-type", "load": "biaxial tension in (0 0 0 1)", "series": ["Ideal strengths of LiNbO3-type LiTaO3", "The ideal strength of LiNbO3-type crystals in biaxial tension in (0 0 0 1)"], "definition": "The crystal is stretched equally along x and y, in (0 0 0 1), as in a strained film. It is free along the normal, and its atoms relax. The stress is the mean of xx and yy. The x axis is along [2 -1 -1 0]. The ideal strength is the first peak of the true stress against the engineering strain, along a path that keeps the cell's periodicity and the symmetry that the load leaves. It is an upper bound for a crystal with no defects, and real ones usually fail far below it.", "method": "r²SCAN, PBEsol and RPBE each relaxed the crystal and followed its own path, in VASP 6.6.1 (a patched build), in a cell of 10 atoms with 200 k-points and Gaussian smearing of 0.07 eV. All values are from plane waves to 600 eV and the PAW datasets Li_sv_GW, Ta_sv_GW and O_GW_new. Stresses were corrected for the basis's Pulay stress. An optimiser of ours relaxed whatever the load's symmetry leaves free, until what was left should change the stress by about 1% or 0.02 GPa, though a point, even the peak, can be some 6% high where the crystal is about to give way. The highest point was then nudged, within that symmetry, and relaxed again more tightly. A fall of under 2% or 0.03 GPa isn't counted as a peak. The peak is the highest calculated point, so its strain can be off by half a step, and its stress can be about 2% low. HSE06 is a single point at r²SCAN's peak, on 27 k-points. Its stress is the slope of its energy along that path, with r²SCAN's change to the finer mesh added, so it only estimates its own peak. The runs had no spin. r²SCAN's path was tested near its highest stress, and further back if it was unstable there. The test took the phonons by finite displacements (Phonopy), at the 2 wavevectors of a supercell of 20 atoms with 32 k-points, and long waves in every direction from the elastic constants under that stress. It misses instabilities at other wavevectors, and any that has healed by that strain. Wavevectors are in the conventional cell's reciprocal vectors. A long wave's stiffness isn't given where a phonon at Γ is imaginary. Gaps are those on the k-mesh. There is no spin–orbit coupling, zero-point motion or temperature.", "known_errors": "Values of this sort haven't been checked against measurements. In a sample of cases, a finer k-mesh with less smearing moved most peaks by under 1%, but several metals' by up to 7%. Where a curve pauses, the mesh can also decide whether that pause counts as the first peak, and so change the value severalfold. Single points in a second code, our DFT code, on the same structures gave most peak stresses within 2%, and all over 1 GPa within 6%. Where PBEsol's peak was estimated in the same way as HSE06's, as a test, it missed that functional's own by 1% at the median, but by over 10% in a few cases.", "doubts": ["Some of these results are doubtful; see the notes after them."], "peak_stress_GPa": {"r2SCAN": 26.8, "PBEsol": 11.6, "RPBE": 20.5, "HSE06": 27.0}, "agreement": "The methods span 15.4 GPa, or 72% of their mean size.", "strain_at_the_peak_percent": {"r2SCAN": 22.0, "PBEsol": 10.0, "RPBE": 20.0}, "how_the_path_ends": {"r2SCAN and RPBE": "The stress passes through a smooth peak.", "PBEsol": "The stress passes through a smooth peak. It then rises again, to at least 13.0 GPa at a strain of 12.0%."}, "earlier_instability": "In r²SCAN the path becomes unstable at very roughly 6.2% strain and 11.0 GPa, which is 41% of its highest stress, by a long elastic wave that runs along about (-0.1, -0.1, 1) in x, y and z and moves the atoms along (-0.9, -0.5, 0), or else by a phonon at Γ, which is imaginary in the same test. The tests place it only between 10.9 and 12.7 GPa. Beyond that the crystal would leave this path. It may fail there, or turn into a less symmetric form that carries more, which wasn't followed.", "peak_stress_over_modulus_under_this_load_r2SCAN": 0.106, "unstrained_crystal": {"space_group": "R3c (161)", "conventional_cell_to_which_the_indices_refer": {"r2SCAN": {"a_ang": 5.136, "c_ang": 13.798, "gamma": 120.0}, "PBEsol": {"a_ang": 5.143, "c_ang": 13.776, "gamma": 120.0}, "RPBE": {"a_ang": 5.247, "c_ang": 14.043, "gamma": 120.0}}, "modulus_under_this_load_from_the_elastic_constants_r2SCAN_GPa": 252, "the_same_from_a_parabola_through_the_path's_first_three_points_r2SCAN_GPa": 252, "structure_r2SCAN": {"cell_ang": [[2.568, 1.483, 4.599], [-2.568, 1.483, 4.599], [0.0, -2.965, 4.599]], "atoms_ang": ["Li 0.000 0.000 3.855", "Li 0.000 0.000 10.754", "Ta 0.000 0.000 -0.057", "Ta 0.000 0.000 6.842", "O -0.642 -1.436 5.500", "O 1.565 0.162 5.500", "O -0.922 1.274 5.500", "O -1.646 -0.208 7.799", "O 0.642 1.529 7.799", "O 1.003 -1.321 7.799"]}}, "path_r2SCAN": {"columns": ["strain_percent", "stress_GPa", "energy_meV_per_atom", "volume_change_percent", "strain_along_z_percent", "the_Li–O_bond_that_stretches_most_ang", "gap_eV"], "rows": ["0.0 | -0.01 | 0.0 | 0.0 | 0.0 | 2.034 | 4.34", "0.8 | 1.9 | 0.8 | 1.1 | -0.5 | 2.06 | 4.31", "2.0 | 4.38 | 5.5 | 2.9 | -1.1 | 2.099 | 4.26", "4.0 | 7.98 | 21.8 | 5.9 | -2.1 | 2.18 | 4.15", "6.0 | 10.9 | 47.3 | 9.2 | -2.8 | 2.283 | 4.04", "8.0 | 12.7 | 79.5 | 12.9 | -3.2 | 2.42 | 3.92", "10.0 | 13.2 | 115.5 | 17.4 | -3.0 | 2.615 | 3.79", "10.5 | 13.1 | 125.5 | 18.8 | -2.8 | 2.688 | 3.73", "11.0 | 13.0 | 134.0 | 20.0 | -2.6 | 2.756 | 3.64", "11.5 | 13.0 | 143.4 | 21.3 | -2.4 | 2.845 | 3.55", "12.0 | 13.2 | 152.7 | 22.5 | -2.3 | 2.968 | 3.47", "12.2 | 13.8 | 157.5 | 22.8 | -2.5 | 3.055 | 3.49", "12.5 | 14.4 | 162.5 | 23.1 | -2.7 | 3.022 | 3.44", "12.8 | 15.0 | 167.7 | 23.4 | -2.9 | 2.989 | 3.44", "13.0 | 15.5 | 173.1 | 23.8 | -3.0 | 3.027 | 3.45", "13.2 | 16.2 | 178.9 | 24.2 | -3.2 | 3.069 | 3.45", "13.5 | 16.6 | 184.7 | 24.4 | -3.5 | 3.037 | 3.44", "13.8 | 17.2 | 190.9 | 24.6 | -3.7 | 3.0 | 3.42", "14.0 | 17.7 | 197.0 | 24.9 | -3.9 | 3.04 | 3.41", "14.5 | 18.8 | 210.1 | 25.8 | -4.0 | 3.057 | 3.41", "15.0 | 19.8 | 224.0 | 26.5 | -4.3 | 3.064 | 3.38", "16.0 | 21.5 | 254.0 | 28.4 | -4.6 | 3.083 | 3.37", "18.0 | 24.4 | 320.9 | 31.2 | -5.8 | 3.121 | 3.19", "20.0 | 26.3 | 395.4 | 34.5 | -6.6 | 3.156 | 3.05", "22.0 | 26.8 | 474.1 | 38.3 | -7.1 | 3.193 | 2.94", "23.0 | 26.8 | 514.1 | 39.8 | -7.6 | 3.204 | 2.83", "23.5 | 26.7 | 534.1 | 40.4 | -8.0 | 3.208 | 2.77", "24.0 | 23.6 | 550.3 | 40.4 | -8.7 | 3.196 | 2.43"]}, "tests_of_stability_r2SCAN": {"columns": ["strain_percent", "lowest_phonon", "stiffness_of_the_softest_long_wave_GPa"], "rows": ["4.0 | 3.53 THz at q = (0, 0, 1.5) | 68.3", "6.0 | 2.92 THz at q = (0, 0, 1.5) | 13.7", "8.0 | 1.81i THz at Γ | –", "10.5 | 2.56i THz at Γ | –", "12.0 | 2.85i THz at Γ | –", "13.2 | 2.97i THz at Γ | –", "20.0 | 6.16i THz at Γ | –"]}, "path_PBEsol_strain_percent_and_stress_GPa": "0.0 0.02; 0.8 1.82; 2.0 4.3; 4.0 7.77; 6.0 10.3; 8.0 11.6; 9.3 11.6; 10.0 11.6; 11.0 11.4; 12.0 13.0", "path_RPBE_strain_percent_and_stress_GPa": "0.0 -0.03; 0.8 1.61; 2.0 3.77; 4.0 6.55; 6.0 7.99; 8.0 8.38; 9.0 8.23; 9.5 8.37; 10.0 8.85; 10.2 9.38; 10.5 9.9; 11.0 11.0; 12.0 13.0; 14.0 16.3; 16.0 18.6; 18.0 20.0; 20.0 20.5; 22.0 20.1; 24.0 19.5", "at_the_highest_stress_r2SCAN": {"space_group": "R3m (160)", "stresses_xx_yy_zz_yz_xz_xy_GPa_tension_positive": [26.8, 26.8, 0.02, 0.0, 0.0, 0.0], "bonds_in_the_cell_with_their_lengths_unstrained_and_here_ang": ["6 Li–O: 2.03 to 3.19", "6 Ta–O: 2.07 to 2.33", "6 Li–O: 2.28 to 2.41", "6 Ta–O: 1.92 to 1.90"], "structure": {"cell_ang": [[3.133, 1.809, 4.273], [-3.133, 1.809, 4.273], [0.0, -3.617, 4.273]], "atoms_ang": ["Li 0.000 0.000 3.563", "Li 0.000 0.000 9.973", "Ta 0.000 0.000 0.049", "Ta 0.000 0.000 6.459", "O 0.000 -1.875 5.082", "O 1.624 0.937 5.082", "O -1.624 0.938 5.082", "O -1.509 -0.871 7.219", "O 0.000 1.742 7.219", "O 1.509 -0.871 7.219"]}}, "gaps_there_on_HSE06's_mesh_eV": {"HSE06": 3.92, "r2SCAN": 2.97}, "notes_on_the_results": {"doubts": ["In r²SCAN the structure changes abruptly, or the stress dips, just past 10.0% strain and 13.2 GPa, so its highest stress may be another form's.", "In RPBE the structure changes abruptly, or the stress dips, just past 8.0% strain and 8.38 GPa, so its highest stress may be another form's.", "The functionals peak at very different strains, so they may not fail in the same way."]}, "run_times": ["r²SCAN relaxation of the crystal, in VASP (10 atoms): 512 s on 32 vCPUs (AMD EPYC).", "r²SCAN relaxations along the path, in VASP, 6 runs (10 atoms): 340 to 1,506 s each on 32 vCPUs (AMD EPYC).", "HSE06 single point at the peak, in VASP (10 atoms): 484 s on 32 vCPUs (Intel Xeon).", "r²SCAN single point at the peak, in VASP (10 atoms): 37 s on 32 vCPUs (AMD EPYC).", "r²SCAN phonons and stiffness of the unstrained crystal, in VASP (20 atoms): 1,441 s on 32 vCPUs (AMD EPYC).", "r²SCAN phonons and stiffness of the strained crystal, in VASP, 7 runs (20 atoms): 1,246 to 1,893 s each on 32 vCPUs (AMD EPYC, Intel Xeon).", "PBEsol relaxation of the crystal, in VASP (10 atoms): 180 s on 32 vCPUs (AMD EPYC).", "PBEsol relaxations along the path, in VASP (10 atoms): 1,282 s on 32 vCPUs (AMD EPYC).", "RPBE relaxation of the crystal, in VASP (10 atoms): 203 s on 32 vCPUs (AMD EPYC).", "RPBE relaxations along the path, in VASP, 2 runs (10 atoms): 764 to 1,246 s each on 32 vCPUs (AMD EPYC, Intel Xeon)."]}